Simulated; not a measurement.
{"property": "nucleation of a metal on a surface: a small cluster, flat against heaped", "metal": "Ti", "atoms": 6, "substrate": "Ta(110)", "series": ["Ti clusters on Ta(110), by the number of atoms", "Clusters of 6 atoms on Ta(110), by the metal", "Clusters of 6 Ti atoms, by the substrate"], "slab": "The slab was cut from the bulk crystal, and its lowest 48 atoms are held. Its cell has 96 atoms.", "method": "Plane-wave PAW DFT, with a dipole correction, a 3×3 k-mesh and 0.15 eV of Gaussian smearing, from which the energies are extrapolated to none. r²SCAN+rVV10 (cutoff 450 eV) chose the structures. RPBE (420 eV) and PBEsol (420 eV) relaxed those again wherever they give a value, with no wider search. Each of these has its own lattice constant. In the DFT code each final energy had a search for lower electronic states with collinear spins, which doesn't try every magnetic order. There is no spin–orbit, zero-point or thermal term, and no vibrations were calculated. The free atom is in each method's lowest state, which needn't be the real atom's.", "search": "The learned potentials PET-MAD-S v1.6.0 and PET-OMat-S v1.0.0 (with D3) relaxed 200 random, grown and altered starts, and any that split or came within 4.3 Å of its periodic image was dropped. r²SCAN+rVV10 at 450 eV on a 2×2 k-mesh shifted off Γ began to relax 14 of their low structures, and went on with 6, of which 3 had the full settings. A potential also chose some of the relaxations' steps, but every structure here ends on DFT's own forces (at most 0.06 eV/Å, or 0.08 in the other relaxed methods).", "definitions": "A cluster is heaped if an atom sits on top of others, or stands over 1.2 Å above one and clearly further from the slab, so an upright one counts. Any other is called flat, and can be tilted, puckered or even three-dimensional. Either may be a saddle. One under which a bond of the slab has parted counts apart, as reacted. Reactions, alloying and defects weren't searched for. But for their difference, the energies are of the lower of flat and heaped, and a positive binding is a gain.", "known_errors": "This method missed our own marks against measurements. In r²SCAN+rVV10, dimers' binding on metals had a median error of 47% (0.09 eV; always guessing the measured median gives 34%), too strong in 6 of 14, with the right sign in 10 of 11 changes over 0.1 eV. Lone atoms' binding, nearly all on metals, had a median error of 26% (0.53 eV; always guessing the measured median gives 15%), too strong in 21 of 26, with the right sign in 48 of 62 changes over 0.1 eV. Whether the flat cluster of six is the lower gave the observed wetting in 50 of 59 pairs, and wrongly said 'wets' in 9 and 'does not wet' in 0, while guessing that metals alone are wetted gets 50. No nitride, silica or passivated face was among these. A search of twice the effort from another seed, on 25 random pairs of this sort, ended over 0.1 eV lower for 8 of 129 structures and as much higher for 1 (by at most 1.2 eV, or 11% of that one's binding against free atoms). It found 6 forms that the first hadn't, and missed 3. With a denser mesh (and a metal one layer thicker) or a wider sheet, the binding per atom of 12 clusters of four against free atoms moved by at most 0.09 eV (2%). Heaped less flat moved by at most 0.11 eV (10% of its mean size), but for one case whose new search missed the lowest heap, by 2.0 eV.", "energies_eV": {"heaped less flat, for the whole cluster (positive if flat is lower)": {"r²SCAN+rVV10": 1.57, "RPBE": 1.37, "PBEsol": 1.47}, "binding per atom, against lone adatoms": {"r²SCAN+rVV10": 0.31, "RPBE": 0.37, "PBEsol": 0.45}, "binding of the last atom, against a lone adatom": {"r²SCAN+rVV10": 0.4, "RPBE": 0.32, "PBEsol": 0.42}, "energy per atom over the bulk metal": {"r²SCAN+rVV10": -0.05, "RPBE": 0.02, "PBEsol": 0.05}, "binding per atom, against free atoms": {"r²SCAN+rVV10": 4.93, "RPBE": 4.8, "PBEsol": 5.78}, "binding against two clusters, of 4 and 2 atoms": {"r²SCAN+rVV10": 0.61, "RPBE": 0.48, "PBEsol": 0.6}, "binding against two clusters, of 3 and 3 atoms": {"r²SCAN+rVV10": 0.58, "RPBE": 0.44, "PBEsol": 0.56}}, "agreement_on_the_sign": {"heaped less flat, for the whole cluster (positive if flat is lower)": "all 3 methods agree", "binding per atom, against lone adatoms": "all 3 methods agree"}, "structures_in_r²SCAN+rVV10": {"surface_cell_ang": [[11.41, -8.07], [7.61, 10.76]], "flat": {"shape": "planar", "raised_atoms": 0, "distances_between_neighbours_ang": [2.84, 2.84, 2.89, 2.89, 3.12, 3.13, 3.17, 3.39, 3.39], "each_atom's_nearest_in_the_slab_ang": ["Ta 2.65, Ta 2.67, Ta 2.80", "Ta 2.60, Ta 2.74", "Ta 2.58, Ta 2.85", "Ta 2.60, Ta 2.74", "Ta 2.60, Ta 2.64", "Ta 2.65, Ta 2.67, Ta 2.80"], "heights_over_the_clean_slab's_highest_atom_but_H_ang": [2.05, 2.12, 2.15, 2.12, 2.03, 2.05], "largest_move_of_a_slab_atom_but_H_ang": 0.19, "bader_charge_e": 2.72, "atoms'_Hirshfeld_moments_muB": [1.0, -1.3, -1.1, -1.3, 1.1, 1.0], "moment_of_the_cell_muB": -1.0, "work_function_eV": 3.77, "binding_within_the_cluster_lifted_off_and_frozen_eV": 8.74, "binding_of_that_frozen_cluster_to_the_slab_eV": 20.82, "distance_to_its_periodic_image_ang": 8.2, "atoms_from_its_middle_ang": ["Ti 0.32 -3.08 -0.03", "Ti 2.65 -0.61 0.03", "Ti -0.16 -0.23 0.06", "Ti -1.46 2.29 0.03", "Ti 1.66 2.35 -0.06", "Ti -3.01 -0.72 -0.03"], "nearest_slab_atoms_ang": ["Ta 0.69 0.98 -2.04", "Ta -2.23 0.89 -2.02", "Ta 1.58 -1.80 -2.02", "Ta 2.60 3.67 -2.15", "Ta -0.28 -4.57 -2.13", "Ta -4.22 -1.79 -2.13", "Ta 3.56 0.97 -2.02", "Ta -0.27 3.68 -2.02", "Ta -1.33 -1.88 -1.95", "Ta 4.47 -1.79 -2.06", "Ta -3.18 3.62 -2.06", "Ta 2.57 -4.48 -2.01", "Ta -5.08 0.93 -2.01"]}, "heaped": {"shape": "three-dimensional", "raised_atoms": 1, "distances_between_neighbours_ang": [2.48, 2.58, 2.63, 2.68, 2.92, 3.05, 3.12, 3.18, 3.18, 3.2], "each_atom's_nearest_in_the_slab_ang": ["Ta 2.66, Ta 2.68, Ta 3.00", "Ta 2.48, Ta 2.80", "Ta 2.63, Ta 2.72, Ta 2.95", "Ta 2.60, Ta 2.74", "Ta 2.52, Ta 2.81", "Ta 3.22"], "heights_over_the_clean_slab's_highest_atom_but_H_ang": [2.11, 2.04, 2.13, 2.07, 2.09, 3.44], "largest_move_of_a_slab_atom_but_H_ang": 0.24, "bader_charge_e": 2.24, "atoms'_Hirshfeld_moments_muB": [1.1, 0.2, 1.0, -1.4, -0.5, 1.6], "moment_of_the_cell_muB": 1.9, "work_function_eV": 3.87, "binding_within_the_cluster_lifted_off_and_frozen_eV": 10.14, "binding_of_that_frozen_cluster_to_the_slab_eV": 17.85, "distance_to_its_periodic_image_ang": 8.1, "atoms_from_its_middle_ang": ["Ti 2.54 -1.13 -0.20", "Ti 1.86 1.97 -0.27", "Ti -1.27 1.44 -0.18", "Ti -3.34 -1.00 -0.24", "Ti -0.48 -1.57 -0.23", "Ti 0.69 0.29 1.13"], "nearest_slab_atoms_ang": ["Ta 2.55 2.97 -2.44", "Ta -1.40 -2.56 -2.36", "Ta -2.27 0.20 -2.28", "Ta 3.50 0.24 -2.27", "Ta 1.52 -2.53 -2.26", "Ta -0.35 2.95 -2.25", "Ta -4.25 -2.51 -2.35", "Ta 0.63 0.22 -2.09", "Ta -5.16 0.23 -2.29", "Ta 4.41 -2.50 -2.28", "Ta -3.25 2.90 -2.26"]}}, "lone_adatom": {"binding_against_the_free_atom_eV": {"r²SCAN+rVV10": 4.61, "RPBE": 4.43, "PBEsol": 5.33}, "in_r²SCAN+rVV10": {"each_atom's_nearest_in_the_slab_ang": ["Ta 2.64, Ta 2.64, Ta 3.02, Ta 3.03"], "heights_over_the_clean_slab's_highest_atom_but_H_ang": [1.97], "largest_move_of_a_slab_atom_but_H_ang": 0.07, "bader_charge_e": 0.54, "atoms'_Hirshfeld_moments_muB": [1.6], "moment_of_the_cell_muB": 2.0, "work_function_eV": 4.56}}, "free_atom's_unpaired_electrons": {"r²SCAN+rVV10": 4.0, "RPBE": 3.7, "PBEsol": 4.0}, "bulk_metal_cohesive_energy_eV": {"r²SCAN+rVV10": 4.87, "RPBE": 4.81, "PBEsol": 5.82}, "clean_slab_in_r²SCAN+rVV10": {"work_function_eV": 4.99}, "other_runs": "Those of the lone adatom, the clean slab and the other references are in this pair's record of two atoms, and each smaller cluster's in its own.", "run_times": ["search for a cluster's structures on the learned potential PET-MAD-S v1.6.0 (102 atoms): 384 s on 8 vCPUs (Intel Xeon).", "search for a cluster's structures on the learned potential PET-OMat-S v1.0.0 (102 atoms): 313 s on 8 vCPUs (Intel Xeon).", "r²SCAN+rVV10 points of a first look at a cluster (first steps chosen on PET-MAD-S v1.6.0, corrected to them), in the DFT code, 8 runs (102 atoms): 922 to 2,684 s each on 16 vCPUs (AMD EPYC, AMD EPYC 9755, Intel Xeon, Intel Xeon 6975P-C).", "r²SCAN+rVV10 points of a first look at a cluster (first steps chosen on PET-OMat-S v1.0.0, corrected to them), in the DFT code, 6 runs (102 atoms): 1,006 to 3,693 s each on 16 vCPUs (AMD EPYC, AMD EPYC 9755, Intel Xeon).", "r²SCAN+rVV10 points that relax a cluster (first steps chosen on PET-MAD-S v1.6.0, corrected to them), in the DFT code, 3 runs (102 atoms): 730 to 2,068 s each on 16 vCPUs (Intel Xeon, Intel Xeon 6975P-C, Intel Xeon Platinum 8375C).", "r²SCAN+rVV10 points that relax a cluster (first steps chosen on PET-OMat-S v1.0.0, corrected to them), in the DFT code, 2 runs (102 atoms): 1,856 to 3,273 s each on 16 vCPUs (AMD EPYC 9755, Intel Xeon).", "r²SCAN+rVV10 points that relax a cluster, with the search for lower states (first steps chosen on PET-OMat-S v1.0.0, corrected to them), in the DFT code (102 atoms): 5,266 s on 32 vCPUs (Intel Xeon).", "r²SCAN+rVV10 points that relax a cluster, with the search for lower states (first steps chosen on PET-MAD-S v1.6.0, corrected to them), in the DFT code, 2 runs (102 atoms): 4,972 to 6,282 s each on 32 vCPUs (AMD EPYC, Intel Xeon).", "RPBE points that relax a cluster, with the search for lower states (first steps chosen on PET-OMat-S v1.0.0, corrected to them), in the DFT code (102 atoms): 1,775 s on 32 vCPUs (Intel Xeon).", "PBEsol points that relax a cluster, with the search for lower states (first steps chosen on PET-OMat-S v1.0.0, corrected to them), in the DFT code (102 atoms): 1,047 s on 32 vCPUs (Intel Xeon).", "r²SCAN+rVV10 single points of a cluster lifted off its slab, with the search for lower states, in the DFT code, 2 runs (6 atoms): 874 to 1,352 s each on 8 vCPUs (AMD EPYC, AMD EPYC 9755).", "RPBE points that relax a cluster, with the search for lower states (first steps chosen on PET-MAD-S v1.6.0, corrected to them), in the DFT code (102 atoms): 1,084 s on 32 vCPUs (Intel Xeon).", "PBEsol points that relax a cluster, with the search for lower states (first steps chosen on PET-MAD-S v1.6.0, corrected to them), in the DFT code (102 atoms): 2,089 s on 32 vCPUs (AMD EPYC 9755)."]}